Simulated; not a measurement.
{"property": "how strain changes a point defect's energies", "host": "zinc-blende GaSb", "formula": "GaSb", "defect": "a vacancy of Ga", "symbol": "v_Ga", "method": "Plane-wave PAW DFT, in a supercell of 256 sites with one k-point away from Γ, Gaussian smearing of 0.01 eV and no symmetry, at 0 K and without vibrations, dispersion or spin–orbit coupling. Each charge starts from its own lowest site, structure and spin, which a search of many sites, rebonded shapes and random moves had found in r²SCAN and HSE06, without strain and with an older build. Other low shapes or spins were tried again here, and any that came lower was taken. HSE06 relaxed the atoms to 0.005 eV/Å without strain, and to 0.01 at each strain of the series. DD-r²SCAN and r²SCAN each moved the atoms again, without strain. Each method has its own lattice and elastic constants, and its cutoff's middle is 390 eV in HSE06, 450 eV in DD-r²SCAN and 450 eV in r²SCAN. DD-r²SCAN is a dielectric-dependent global hybrid on r²SCAN, whose 6.5% of exact exchange is the inverse of r²SCAN's optical permittivity. Each relaxed cell was searched for lower electronic states, with an open shell's net spin held. A strained one starts from the unstrained structure and magnetic order, so another form may come lower under strain. Dipoles come from the stress less the perfect supercell's, averaged over the defect's own symmetry. Charged formation energies have Kumagai and Oba's correction, with r²SCAN's static permittivity and its slope in the strain. Their dipoles take the band edge's own slope, in place of the program's estimated offset.", "known_error": "Against measurements, and as a share of their mean size, HSE06 missed the volumes of 12 dopants in Si, Ge, GaAs and diamond by 20% on average, the pressure shifts of 16 levels in Si, Ge, GaAs and InP by 19%, and the traceless dipoles of 6 defects in Si and diamond by 26%, with every clear sign right. Most of those levels' shifts are largely the band's own. No other host was checked, and so no oxide or nitride.", "definitions": "Strain and stress are positive in tension. The conventional cell's a lies along x and its b in the plane of x and y, and tensors are listed as xx, yy, zz, yz, xz and xy. The elastic dipole is minus the formation energy's slope in the strain, with the atoms' chemical potentials fixed. The relaxation volume is that energy's slope in the pressure, where 1 Å³ is 6.24 meV/GPa. It's the crystal's change of volume at a fixed number of sites. An atom's listed neighbours are only its nearest, and may leave out bonds that are over about a tenth longer. So these volumes and the series leave out the new site that a vacancy's atom may take elsewhere, which its formation volume and enthalpy would include. A charged defect's values depend on where its electrons go, and have the Fermi level tied to the valence band's top unless they name the conduction band. Where a strain splits either edge, dipoles and slopes take its mean, while the series takes the highest valence state and the lowest conduction one. Under biaxial strain the crystal is a film on the named plane with a free face, and under uniaxial stress a bar along the named direction with free sides, both by linear elasticity. Slopes are for the printed orientation under each equivalent plane or direction. The series takes at each sign the one that lowers the energy most, as if the defect could turn. Each charge is oriented and turned by itself, so the difference of two charges' printed slopes needn't be a level's.", "notes": ["At the charge -1: Another spin lay close in the search, so the spin is uncertain.", "At a biaxial strain of -1% in HSE06, the charge -1 may have changed its form, as its energy is 21 meV lower than the stresses account for."], "host_crystal": {"space_group": "F-43m", "a_b_c_Å": {"HSE06": [6.141, 6.141, 6.141], "DD-r²SCAN": [6.122, 6.122, 6.122], "r²SCAN": [6.132, 6.132, 6.132]}, "volume_per_atom_Å3": {"HSE06": 28.94, "DD-r²SCAN": 28.68, "r²SCAN": 28.82}, "bulk_modulus_GPa": {"HSE06": 54, "DD-r²SCAN": 55, "r²SCAN": 54}, "elastic_constants_in_HSE06_GPa": {"C11": 87, "C12": 37, "C44": 44}, "band_gap_eV": {"HSE06": 0.73, "DD-r²SCAN": 0.73, "r²SCAN": 0.42}, "gap_under_pressure_meV_per_GPa": {"HSE06": 153.1, "DD-r²SCAN": 145.1, "r²SCAN": 141.1}, "dipole_to_add_per_unit_charge_for_the_conduction_band_in_HSE06_eV": [8.2, 8.2, 8.2, 0.0, 0.0, 0.0]}, "states": [{"charge": -1, "net_spin_μB": 2, "structure_in_HSE06": {"point_group_within_0.04_Å": "3m", "in_words": "A site of Ga, which in the perfect crystal has 4 neighbours at a mean 2.66 Å, is empty, with 4 Sb at 2.31 to 2.39 Å from its middle. The host's other largest moves are Sb by 0.35 Å. The largest moments, in μB, are 0.27 on Sb, 0.27 on Sb and 0.25 on Sb.", "nearest_atoms_Å": ["Sb -1.34 -1.34 -1.33", "Sb 1.39 1.39 -1.33", "Sb -1.34 1.40 1.40", "Sb 1.40 -1.34 1.39"]}, "elastic_dipole_eV": {"HSE06": [-7.6, -7.6, -7.6, 2.2, 2.2, 2.2], "DD-r²SCAN": [-7.4, -7.4, -7.4, 2.3, 2.3, 2.3], "r²SCAN": [-7.6, -7.6, -7.6, 2.2, 2.2, 2.2]}, "relaxation_volume_Å3": {"HSE06": -22.7, "DD-r²SCAN": -21.6, "r²SCAN": -22.6}, "relaxation_volume_with_the_Fermi_level_at_the_conduction_band_Å3": {"HSE06": -47.3, "DD-r²SCAN": -44.8, "r²SCAN": -45.2}, "slopes_of_the_formation_energy": {"meV_per_%_of_biaxial_strain": {"(0 0 1), (0 1 0), (1 0 0)": {"HSE06": 88, "DD-r²SCAN": 85, "r²SCAN": 87}}, "meV_per_%_of_strain_under_uniaxial_stress": {"[1 1 0], [0 1 1], [1 0 1]": {"HSE06": 20, "DD-r²SCAN": 18, "r²SCAN": 20}, "[1 -1 0], [1 0 -1], [0 1 -1]": {"HSE06": 66, "DD-r²SCAN": 65, "r²SCAN": 65}}}}, {"charge": -2, "net_spin_μB": 1, "structure_in_HSE06": {"point_group_within_0.04_Å": "3m", "in_words": "A site of Ga, which in the perfect crystal has 4 neighbours at a mean 2.66 Å, is empty, with 4 Sb at 2.32 to 2.44 Å from its middle. The host's other largest moves are Sb by 0.35 Å, Sb by 0.35 Å and Sb by 0.34 Å. The largest moments, in μB, are 0.32 on Sb.", "nearest_atoms_Å": ["Sb 1.38 1.32 -1.32", "Sb -1.32 1.32 1.38", "Sb -1.32 -1.37 -1.32", "Sb 1.41 -1.40 1.41"]}, "elastic_dipole_eV": {"HSE06": [-7.4, -7.4, -7.4, 2.2, -2.2, 2.2], "DD-r²SCAN": [-7.2, -7.2, -7.2, 2.2, -2.2, 2.2], "r²SCAN": [-7.4, -7.4, -7.4, 2.2, -2.2, 2.2]}, "relaxation_volume_Å3": {"HSE06": -22.2, "DD-r²SCAN": -21.0, "r²SCAN": -22.1}, "relaxation_volume_with_the_Fermi_level_at_the_conduction_band_Å3": {"HSE06": -71.2, "DD-r²SCAN": -67.5, "r²SCAN": -67.3}, "slopes_of_the_formation_energy": {"meV_per_%_of_biaxial_strain": {"(0 0 1), (0 1 0), (1 0 0)": {"HSE06": 86, "DD-r²SCAN": 83, "r²SCAN": 85}}, "meV_per_%_of_strain_under_uniaxial_stress": {"[1 1 0], [1 0 -1], [0 1 1]": {"HSE06": 19, "DD-r²SCAN": 17, "r²SCAN": 18}, "[1 -1 0], [0 1 -1], [1 0 1]": {"HSE06": 64, "DD-r²SCAN": 63, "r²SCAN": 64}}}}, {"charge": -3, "net_spin_μB": 0, "structure_in_HSE06": {"point_group_within_0.04_Å": "-43m", "in_words": "A site of Ga, which in the perfect crystal has 4 neighbours at a mean 2.66 Å, is empty, with 4 Sb at 2.32 Å from its middle. The host's other largest moves are Sb by 0.34 Å, Sb by 0.34 Å, Sb by 0.34 Å and Sb by 0.34 Å.", "nearest_atoms_Å": ["Sb 1.34 1.34 -1.34", "Sb 1.34 -1.34 1.34", "Sb -1.34 1.34 1.34", "Sb -1.34 -1.34 -1.34"]}, "elastic_dipole_eV": {"HSE06": [-6.9, -6.9, -6.9, 0.0, 0.0, 0.0], "DD-r²SCAN": [-6.7, -6.7, -6.7, 0.0, 0.0, 0.0], "r²SCAN": [-6.8, -6.8, -6.8, 0.0, 0.0, 0.0]}, "relaxation_volume_Å3": {"HSE06": -20.6, "DD-r²SCAN": -19.6, "r²SCAN": -20.5}, "relaxation_volume_with_the_Fermi_level_at_the_conduction_band_Å3": {"HSE06": -94.2, "DD-r²SCAN": -89.3, "r²SCAN": -88.3}, "slopes_of_the_formation_energy": {"meV_per_%_of_biaxial_strain": {"(0 0 1), (0 1 0), (1 0 0)": {"HSE06": 80, "DD-r²SCAN": 77, "r²SCAN": 79}}, "meV_per_%_of_strain_under_uniaxial_stress": {"[1 1 0], [1 -1 0], [1 0 -1], [0 1 1], [0 1 -1], [1 0 1]": {"HSE06": 39, "DD-r²SCAN": 38, "r²SCAN": 38}}}}], "levels": [{"transition": "(-1/-2)", "above_the_valence_band_eV": {"HSE06": 0.25, "DD-r²SCAN": 0.25, "r²SCAN": 0.16}, "growth_of_its_distance_from_the_valence_band_meV_per_GPa": {"HSE06": 4, "DD-r²SCAN": 3, "r²SCAN": 4}, "growth_of_its_distance_from_the_conduction_band_meV_per_GPa": {"HSE06": 149, "DD-r²SCAN": 142, "r²SCAN": 138}}, {"transition": "(-2/-3)", "above_the_valence_band_eV": {"HSE06": 0.41, "DD-r²SCAN": 0.4, "r²SCAN": 0.3}, "growth_of_its_distance_from_the_valence_band_meV_per_GPa": {"HSE06": 10, "DD-r²SCAN": 9, "r²SCAN": 10}, "growth_of_its_distance_from_the_conduction_band_meV_per_GPa": {"HSE06": 143, "DD-r²SCAN": 136, "r²SCAN": 131}}], "agreement_of_the_methods": "Each of the defect's volumes and slopes has 3 methods. Of the 17 that aren't close to zero, they agree on every sign, and their range is a median 5% of the largest size. They agree on the order of the charges' volumes.", "series_in_HSE06": {"hydrostatic_pressure": {"volume_change_%": [-1.5, 0.0, 1.5], "pressure_GPa": [0.83, 0.0, -0.77], "band_gap_eV": [0.858, 0.734, 0.612], "charge_-1": {"change_in_formation_energy_meV": [-125, 0, 104], "mean_distance_from_an_empty_site_of_Ga_to_its_neighbours_Å": [2.324, 2.365, 2.408]}, "charge_-2": {"change_in_formation_energy_meV": [-123, 0, 102], "mean_distance_from_an_empty_site_of_Ga_to_its_neighbours_Å": [2.307, 2.346, 2.39]}, "charge_-3": {"change_in_formation_energy_meV": [-117, 0, 97], "mean_distance_from_an_empty_site_of_Ga_to_its_neighbours_Å": [2.287, 2.317, 2.35]}, "(-1/-2)_above_the_valence_band_eV": [0.253, 0.252, 0.25], "(-2/-3)_above_the_valence_band_eV": [0.412, 0.405, 0.4]}, "biaxial_strain_on_(0 0 1)_unless_another_is_named": {"strain_%": [-2.0, -1.0, 0.0, 1.0, 2.0], "stress_GPa": [-2.0, -0.96, 0.0, 0.9, 1.73], "volume_change_per_unit_strain": 1.16, "band_gap_eV": [0.836, 0.788, 0.734, 0.565, 0.399], "rise_of_the_valence_top_beyond_its_mean_slope_meV": [84, 40, 0, 73, 143], "what_spin–orbit_coupling_would_add_to_that_rise_meV": [4, 1, 0, -33, -59], "charge_-1": {"change_in_formation_energy_meV": [-449, -199, 0, -27, -71], "mean_distance_from_an_empty_site_of_Ga_to_its_neighbours_Å": [2.297, 2.326, 2.365, 2.412, 2.452]}, "charge_-2": {"change_in_formation_energy_meV": [-453, -206, 0, -86, -200], "mean_distance_from_an_empty_site_of_Ga_to_its_neighbours_Å": [2.284, 2.309, 2.346, 2.369, 2.393]}, "charge_-3": {"change_in_formation_energy_meV": [-450, -211, 0, -147, -301], "mean_distance_from_an_empty_site_of_Ga_to_its_neighbours_Å": [2.272, 2.294, 2.317, 2.343, 2.373]}, "(-1/-2)_above_the_valence_band_eV": [0.248, 0.245, 0.252, 0.192, 0.122], "(-2/-3)_above_the_valence_band_eV": [0.408, 0.4, 0.405, 0.344, 0.305]}, "uniaxial_stress_along_[1 1 0]_unless_another_is_named": {"strain_%": [-1.0, 0.0, 1.0], "stress_GPa": [-0.93, 0.0, 0.88], "volume_change_per_unit_strain": 0.56, "band_gap_eV": [0.717, 0.734, 0.653], "rise_of_the_valence_top_beyond_its_mean_slope_meV": [61, 0, 34], "what_spin–orbit_coupling_would_add_to_that_rise_meV": [-27, 0, -6], "charge_-1": {"direction": ["[1 -1 0]", null, "[1 1 0]"], "change_in_formation_energy_meV": [-138, 0, -39], "mean_distance_from_an_empty_site_of_Ga_to_its_neighbours_Å": [2.35, 2.365, 2.388]}, "charge_-2": {"direction": ["[1 -1 0]", null, "[1 1 0]"], "change_in_formation_energy_meV": [-218, 0, -51], "mean_distance_from_an_empty_site_of_Ga_to_its_neighbours_Å": [2.322, 2.346, 2.36]}, "charge_-3": {"change_in_formation_energy_meV": [-226, 0, -67], "mean_distance_from_an_empty_site_of_Ga_to_its_neighbours_Å": [2.307, 2.317, 2.329]}, "(-1/-2)_above_the_valence_band_eV": [0.171, 0.252, 0.239], "(-2/-3)_above_the_valence_band_eV": [0.397, 0.405, 0.39]}}, "run_times": ["r²SCAN relaxation and search for lower states of the perfect supercell, in the DFT code (256 atoms): 336 s on 32 vCPUs (Intel Xeon).", "r²SCAN relaxation, in the DFT code, 2 runs (255 atoms): 379 to 507 s each on 32 vCPUs (AMD EPYC 9755, Intel Xeon 6975P-C).", "HSE06 relaxation and search for lower states of the perfect supercell, in the DFT code (256 atoms): 101 s on one H100.", "HSE06 relaxation, in the DFT code, 2 runs (255 atoms): 34 to 64 s each on one H100.", "HSE06 relaxation and search for lower states, in the DFT code, 4 runs (255 atoms): 125 to 295 s each on one H100.", "HSE06 relaxations and searches for lower states under strain of the perfect supercell, in the DFT code, 4 runs (256 atoms): 193 to 376 s each on one H100.", "HSE06 relaxations and searches for lower states under strain, in the DFT code, 3 runs (255 atoms): 822 to 1,011 s each on one H100.", "DD-r²SCAN relaxation and search for lower states of the perfect supercell, in the DFT code (256 atoms): 137 s on one H100.", "DD-r²SCAN relaxation and search for lower states, in the DFT code, 3 runs (255 atoms): 132 to 225 s each on one H100.", "r²SCAN relaxation and search for lower states, in the DFT code, 3 runs (255 atoms): 538 to 1,859 s each on 32 vCPUs (AMD EPYC 9755, Intel Xeon 6975P-C)."]}